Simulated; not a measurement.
{"material": "I4/mmm Sm₂O₂Te(103) on F-43m GaAs(110)", "family": "junctions of semiconductors and insulators", "design": {"substrate": "GaAs", "film": "Sm2O2Te", "fit": 1}, "method": "One abrupt interface between two stoichiometric slabs in vacuum, at 0 K, with the film strained to the substrate. Indices are on the axes of each space group's standard setting. Each crystal was relaxed beforehand in r²SCAN+rVV10 in VASP. The learned potential PET-MAD ranked its faces and endings, and with D3 chose the arrangement, and but for magnetic metals and some other magnets set the film's thinning and inner displacements and each slab's far face, which DFT holds as they are. r²SCAN+rVV10 in our DFT code (PAW, 480 eV, dipole correction) relaxed up to 6 Å on each side of the interface, and the same atoms of each slab alone, for up to three pairs of endings. The values are those of the pair with the highest work of separation less the cost of its two cuts, which is the potential's less what the bare slabs gain in DFT. Band edges are those of the unstrained bulk crystals in HSE06, plus any spin–orbit shift from r²SCAN in VASP, lined up by the atoms' potentials in each slab's middle, and followed to the interface along any field there.", "check_against_measurements": {"summary": "The valence offsets were compared with published measurements on 103 pairs, whatever face was measured, and the conduction offsets on 40, many of them derived from measured gaps. They were 0.91 and 0.93 eV off (root mean square). Half of the valence offsets were within 0.38 eV, but 19 missed by over 1 eV, and the worst by 3.9 eV. Sorted afterwards, those with a face that is said to be made neutral by a partly filled plane, or with a warning of a field, did no better than predicting no change, and those with a gap of over 6 eV were about 1.2 eV off. The work and the dipole are unchecked. About a fifth of the library was added after this comparison: most of its magnets, ordered alloys and semimetals, every crystal of over 24 atoms, and those with Pr, Nd or a noble gas.", "properties": {"valence offset": {"bar": "missed, with a mean error in a change of 0.92 eV, against a bar of 0.35 and 1.76 for predicting no change", "least_change_taken_as_resolved": "0.95 eV"}, "conduction offset": {"bar": "missed, with a mean error in a change of 0.70 eV, against a bar of 0.35 and 1.42 for predicting no change", "least_change_taken_as_resolved": "0.95 eV"}}}, "known_limit": "Where our DFT code holds a lanthanide's 4f shell in the core, it uses pslibrary's PAW files with an added f projector. That projector was set by agreement with VASP, so a repeat in VASP isn't wholly independent. Our DFT code often warns that a k-mesh, which is shifted off Γ, lacks the crystal's symmetry. For 107 bulk crystals with that warning, the HSE06 gaps were within 0.1 eV of VASP's. Its effect on the slabs is untested.", "warnings": ["The 4f electrons of Sm are held in the core, as for a trivalent atom, by pslibrary's PAW files with an added f projector that was set by agreement with VASP.", "Nothing tests how far the two crystals would react in time, or whether this interface could be grown. Other faces, endings or oxygen contents can give very different values."], "substrate": {"formula": "GaAs", "space_group": "F-43m", "lattice_lengths_A": [5.65, 5.65, 5.65], "face": "(110)", "cells_in_the_ending": 1, "outer_planes_before_relaxing": "GaAs, GaAs at 2.0 Å", "on_the_relaxed_bare_face": "each element's outermost atom lies at a depth of 0.0 Å for As and 0.7 Å for Ga", "hse06_gap_eV": 1.31, "r2scan_rvv10_gap_without_spin_orbit_coupling_eV": 1.02, "spin_orbit_coupling_included": true, "bare_ionisation_energy_eV": 5.17, "bare_electron_affinity_eV": 3.87}, "film": {"formula": "Sm2O2Te", "space_group": "I4/mmm", "lattice_lengths_A": [3.991, 3.991, 12.676], "face": "(103)", "cells_in_the_ending": 1, "outer_planes_before_relaxing": "O, Sm₂Te at 0.7 Å, O at 1.5 Å, O at 2.9 Å", "on_the_relaxed_bare_face": "each element's outermost atom lies at a depth of 0.0 Å for O, 0.7 Å for Te and 0.7 Å for Sm", "note": "The lattice lengths are the unstrained crystal's, and the bare levels the strained film's.", "hse06_gap_eV": 2.03, "r2scan_rvv10_gap_without_spin_orbit_coupling_eV": 1.81, "spin_orbit_coupling_included": true, "bare_ionisation_energy_eV": 4.5, "bare_electron_affinity_eV": 2.48}, "fit": "2 cells of Sm₂O₂Te(103) on 3 of GaAs(110), with [010] along [1-10], in 67.7 Å² and 142 atoms; the film is strained by +0.1% and −2.8% in the plane and +0.8% along its normal", "values": {"valence_offset_eV": -0.25, "conduction_offset_eV": 0.47, "work_of_separation_J_per_m2": 0.59, "shortest_distance_across_A": 2.0, "interface_dipole_eV": -0.92, "alignment": "straddling (type I), with the lower conduction edge in GaAs and the higher valence edge in GaAs"}, "standard_errors": {}, "definitions": {"valence_offset_eV": "The film's valence edge less the substrate's.", "conduction_offset_eV": "The film's conduction edge less the substrate's.", "work_of_separation_J_per_m2": "The energy to part the interface into two relaxed slabs, with the film still strained.", "shortest_distance_across_A": "The shortest distance between an atom of the substrate and one of the film.", "interface_dipole_eV": "How far joining raises the film's levels against the substrate's, from where a common vacuum level puts them."}, "search": ["the learned potential PET-MAD, with D3's dispersion, relaxed 32 placings, and has a work of separation of 0.61 J/m² for this one", "GaAs ends, before relaxing and in one cell of its face, in GaAs, GaAs at 2.0 Å", "Sm₂O₂Te ends, before relaxing and in one cell of its face, in O, Sm₂Te at 0.7 Å, O at 1.5 Å, O at 2.9 Å", "the potential has no spin, and was given Y in place of Sm"], "other_endings": [], "bonding": "shortest distance across 2.00 Å (O–Ga, the film's atom first); contacts within 1.17 times their covalent radii and 0.7 Å of both atoms' shortest: O–Ga 1.5 per nm² at 2.00 Å, Te–Ga 1.5 per nm² at 2.78 Å, Sm–As 5.9 per nm² at 2.97–3.47 Å, Sm–Ga 1.5 per nm² at 3.68 Å", "structure": {"cell_A": [[3.995, 0.0, 0.0], [0.0, 16.949, 0.0], [0.0, 0.0, 56.0]], "symbols": "Ga As Ga As Ga As Ga As Ga As Ga As Ga As Ga As Ga As Ga As Ga As Ga As Ga As Ga As Ga As Ga As Ga As Ga As Ga As Ga As Ga As Ga As Ga As Ga As Ga As Ga As Ga As Ga As Ga As Ga As Ga As Ga As Ga As Ga As Ga As Ga As O Sm Te Sm O O Sm Te Sm O O Sm Te Sm O O Sm Te Sm O O Sm Te Sm O O Sm Te Sm O O Sm Te Sm O O Sm Te Sm O O Sm Te Sm O O Sm Te Sm O O Sm Te Sm O O Sm Te Sm O O Sm Te Sm O O Sm Te Sm O", "substrate_atoms": 72, "positions_from_the_learned_potential_A": [[1.99, 2.42, 7.3], [3.99, 1.23, 6.63], [3.99, 0.01, 8.78], [1.99, 4.25, 8.88], [2.0, 2.81, 10.88], [3.99, 1.39, 10.85], [0.0, 0.0, 12.86], [2.0, 4.24, 12.86], [2.0, 2.82, 14.86], [0.0, 1.41, 14.86], [0.0, 0.0, 16.86], [2.0, 4.24, 16.86], [2.0, 2.82, 18.85], [0.0, 1.41, 18.85], [0.0, 0.0, 20.85], [2.0, 4.24, 20.85], [2.0, 2.82, 22.85], [0.0, 1.41, 22.85], [0.02, 0.02, 24.83], [1.99, 4.27, 24.83], [1.96, 2.78, 26.75], [3.93, 1.41, 26.8], [3.55, 16.84, 28.7], [2.1, 3.82, 28.91], [1.99, 8.07, 7.3], [3.99, 6.88, 6.63], [3.99, 5.66, 8.78], [1.99, 9.9, 8.88], [2.0, 8.46, 10.88], [3.99, 7.04, 10.85], [0.0, 5.65, 12.86], [2.0, 9.89, 12.86], [2.0, 8.47, 14.86], [0.0, 7.06, 14.86], [0.0, 5.65, 16.86], [2.0, 9.89, 16.86], [2.0, 8.47, 18.85], [0.0, 7.06, 18.85], [0.0, 5.65, 20.85], [2.0, 9.89, 20.85], [2.0, 8.47, 22.85], [0.0, 7.06, 22.85], [0.0, 5.69, 24.9], [2.0, 9.82, 24.91], [2.09, 8.41, 26.97], [0.09, 6.98, 27.06], [0.11, 5.22, 28.88], [2.31, 10.0, 28.94], [1.99, 13.72, 7.3], [3.99, 12.53, 6.63], [3.99, 11.31, 8.78], [1.99, 15.55, 8.88], [2.0, 14.11, 10.88], [3.99, 12.69, 10.85], [0.0, 11.3, 12.86], [2.0, 15.54, 12.86], [2.0, 14.12, 14.86], [0.0, 12.71, 14.86], [0.0, 11.3, 16.86], [2.0, 15.54, 16.86], [2.0, 14.12, 18.85], [0.0, 12.71, 18.85], [0.0, 11.3, 20.85], [2.0, 15.54, 20.85], [2.0, 14.12, 22.85], [0.0, 12.71, 22.85], [3.98, 11.25, 24.8], [2.02, 15.58, 24.79], [1.93, 14.25, 26.8], [3.97, 12.85, 26.67], [0.29, 11.14, 28.23], [1.59, 15.45, 28.84], [3.1, 9.33, 49.37], [3.09, 7.24, 48.61], [3.09, 13.03, 48.76], [1.09, 10.09, 48.69], [1.1, 8.04, 47.96], [3.09, 6.77, 46.49], [1.1, 13.1, 45.96], [3.1, 10.33, 45.93], [1.1, 7.49, 45.75], [3.1, 13.84, 45.16], [1.1, 12.54, 43.81], [1.1, 10.48, 43.18], [3.1, 7.61, 43.08], [3.09, 13.21, 42.98], [3.1, 11.15, 42.35], [1.1, 9.88, 40.89], [1.1, 7.81, 40.26], [1.1, 13.42, 40.16], [3.09, 10.55, 40.05], [3.1, 8.48, 39.43], [1.1, 7.21, 37.96], [3.1, 13.62, 37.34], [1.1, 10.76, 37.24], [3.09, 7.88, 37.13], [3.1, 5.82, 36.5], [3.05, 13.02, 35.18], [3.0, 10.89, 34.6], [1.19, 7.99, 34.47], [1.06, 13.72, 34.36], [1.0, 11.59, 33.87], [2.91, 10.38, 32.43], [2.8, 8.33, 31.68], [0.55, 5.66, 31.52], [0.92, 11.11, 31.73], [0.8, 9.0, 31.18], [1.1, 0.85, 49.37], [1.1, 15.72, 48.61], [1.1, 4.55, 48.76], [3.09, 1.62, 48.69], [3.09, 16.51, 47.96], [1.1, 15.25, 46.49], [3.1, 4.62, 45.96], [1.1, 1.86, 45.93], [3.09, 15.96, 45.75], [1.1, 5.37, 45.16], [3.09, 4.07, 43.81], [3.1, 2.0, 43.18], [1.1, 16.09, 43.08], [1.1, 4.74, 42.98], [1.1, 2.67, 42.35], [3.09, 1.4, 40.89], [3.1, 16.29, 40.26], [3.1, 4.95, 40.16], [1.1, 2.07, 40.05], [1.1, 0.01, 39.43], [3.09, 15.69, 37.96], [1.1, 5.15, 37.34], [3.1, 2.28, 37.24], [1.1, 16.36, 37.13], [1.1, 14.29, 36.5], [1.14, 4.48, 35.09], [1.19, 2.38, 34.38], [3.19, 16.57, 34.3], [3.13, 5.25, 34.38], [3.18, 3.14, 33.63], [1.28, 1.8, 32.14], [1.36, 16.58, 31.5], [3.22, 13.82, 31.66], [3.27, 2.59, 31.48], [3.39, 0.47, 30.63]], "relaxed_positions_A": [[1.99, 2.42, 7.3], [3.99, 1.23, 6.63], [3.99, 0.01, 8.78], [1.99, 4.25, 8.88], [2.0, 2.81, 10.88], [3.99, 1.39, 10.85], [0.0, 0.0, 12.86], [2.0, 4.24, 12.86], [2.0, 2.82, 14.86], [0.0, 1.41, 14.86], [0.0, 0.0, 16.86], [2.0, 4.24, 16.86], [2.0, 2.82, 18.85], [0.0, 1.41, 18.85], [0.0, 0.0, 20.85], [2.0, 4.24, 20.85], [2.0, 2.82, 22.85], [0.0, 1.41, 22.85], [0.01, 0.01, 24.85], [1.99, 4.26, 24.84], [1.98, 2.77, 26.76], [3.95, 1.39, 26.84], [3.55, 16.8, 28.74], [2.08, 3.85, 28.9], [1.99, 8.07, 7.3], [3.99, 6.88, 6.63], [3.99, 5.66, 8.78], [1.99, 9.9, 8.88], [2.0, 8.46, 10.88], [3.99, 7.04, 10.85], [0.0, 5.65, 12.86], [2.0, 9.89, 12.86], [2.0, 8.47, 14.86], [0.0, 7.06, 14.86], [0.0, 5.65, 16.86], [2.0, 9.89, 16.86], [2.0, 8.47, 18.85], [0.0, 7.06, 18.85], [0.0, 5.65, 20.85], [2.0, 9.89, 20.85], [2.0, 8.47, 22.85], [0.0, 7.06, 22.85], [0.01, 5.67, 24.9], [1.98, 9.81, 24.89], [2.09, 8.4, 26.94], [0.09, 6.96, 27.04], [0.1, 5.25, 28.91], [2.32, 9.91, 28.91], [1.99, 13.72, 7.3], [3.99, 12.53, 6.63], [3.99, 11.31, 8.78], [1.99, 15.55, 8.88], [2.0, 14.11, 10.88], [3.99, 12.69, 10.85], [0.0, 11.3, 12.86], [2.0, 15.54, 12.86], [2.0, 14.12, 14.86], [0.0, 12.71, 14.86], [0.0, 11.3, 16.86], [2.0, 15.54, 16.86], [2.0, 14.12, 18.85], [0.0, 12.71, 18.85], [0.0, 11.3, 20.85], [2.0, 15.54, 20.85], [2.0, 14.12, 22.85], [0.0, 12.71, 22.85], [3.97, 11.25, 24.8], [2.01, 15.57, 24.79], [1.9, 14.22, 26.79], [3.94, 12.83, 26.68], [0.29, 11.06, 28.2], [1.58, 15.4, 28.85], [3.1, 9.4, 49.67], [3.1, 7.31, 48.91], [3.1, 13.1, 49.06], [1.1, 10.16, 48.99], [1.1, 8.11, 48.27], [3.1, 6.85, 46.8], [1.1, 13.17, 46.27], [3.1, 10.4, 46.23], [1.1, 7.56, 46.06], [3.1, 13.91, 45.46], [1.1, 12.61, 44.11], [1.1, 10.55, 43.49], [3.1, 7.68, 43.39], [3.1, 13.28, 43.28], [3.1, 11.22, 42.65], [1.1, 9.95, 41.19], [1.1, 7.89, 40.56], [1.1, 13.49, 40.46], [3.1, 10.62, 40.36], [3.1, 8.56, 39.73], [1.1, 7.28, 38.27], [3.1, 13.7, 37.64], [1.1, 10.83, 37.54], [3.1, 7.95, 37.43], [3.1, 5.89, 36.81], [3.07, 13.07, 35.41], [3.02, 10.88, 34.8], [1.14, 8.06, 34.67], [1.07, 13.83, 34.56], [1.02, 11.65, 34.02], [2.93, 10.41, 32.56], [2.8, 8.31, 31.75], [0.64, 5.65, 31.6], [0.95, 11.21, 31.82], [0.8, 9.07, 31.21], [1.1, 0.93, 49.67], [1.1, 15.79, 48.91], [1.1, 4.63, 49.06], [3.09, 1.69, 48.99], [3.1, 16.58, 48.27], [1.1, 15.32, 46.8], [3.1, 4.69, 46.27], [1.1, 1.93, 46.23], [3.1, 16.03, 46.06], [1.1, 5.44, 45.46], [3.1, 4.14, 44.11], [3.1, 2.08, 43.49], [1.1, 16.16, 43.39], [1.1, 4.81, 43.28], [1.1, 2.74, 42.65], [3.1, 1.47, 41.19], [3.1, 16.36, 40.56], [3.1, 5.02, 40.46], [1.1, 2.14, 40.36], [1.1, 0.08, 39.73], [3.1, 15.76, 38.27], [1.1, 5.22, 37.64], [3.1, 2.35, 37.54], [1.1, 16.43, 37.43], [1.1, 14.37, 36.81], [1.13, 4.54, 35.32], [1.18, 2.39, 34.59], [3.17, 16.63, 34.51], [3.14, 5.36, 34.57], [3.17, 3.21, 33.77], [1.27, 1.82, 32.26], [1.35, 16.56, 31.58], [3.2, 13.9, 31.81], [3.26, 2.67, 31.54], [3.38, 0.5, 30.62]], "largest_force_eV_per_A": 0.058}, "notes_on_the_results": {"warnings": ["In the slab of Sm₂O₂Te, the elements' potentials have shifted from the bulk's by amounts that differ by 0.52 eV, and their mean places its edges."]}, "run_times": ["structure search with the learned potential PET-MAD and D3 (142 atoms): 185 s on 16 vCPUs (AMD EPYC).", "r²SCAN+rVV10 potentials and edges of a bulk crystal in our DFT code, 2 runs (2 to 5 atoms): 9 to 14 s each on 16 vCPUs (Intel Xeon).", "HSE06 band edges of a bulk crystal in our DFT code (2 atoms): 11 s on 16 vCPUs (Intel Xeon).", "HSE06 band edges of a bulk crystal in our DFT code (5 atoms): 119 s on 16 vCPUs (AMD EPYC).", "r²SCAN+rVV10 relaxation of a slab in our DFT code, 3 runs (70 to 142 atoms): 77 to 1,369 s each on 16 vCPUs (AMD EPYC).", "r²SCAN+rVV10 single point of a slab in our DFT code, 3 runs (70 to 142 atoms): 69 to 393 s each on 16 vCPUs (AMD EPYC)."]}